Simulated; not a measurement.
{"property": "segregation of a dopant, solute or vacancy to a planar fault", "host": "AlN", "host_structure": "wurtzite", "fault": "inversion domain boundary of the type IDB* on (1 0 -1 0)", "guest": "Sn on a site of N, at a charge of −1", "series": ["Guests on sites of N at the inversion domain boundary of the type IDB* on (1 0 -1 0) in wurtzite AlN"], "definition": "A segregation energy is that of the cell with the guest at a site, less that with it at the reference, 9.0 Å from the fault's middle. A negative one means that the fault binds the guest. The two elements change places across the boundary, and one side is shifted by c/2, so that as built no like atoms bond. The cell has a uniform background of opposite charge, and no free carriers. The record is for this charge alone, which needn't be the stable one.", "method": "r²SCAN, with plane waves and PAW, in a fixed periodic cell of 336 sites, in which the faults lie 19 Å apart and the guest 9.3 Å from its images. The learned potential PET-MAD, which knows no charge, relaxed 24 starts, with the guest or its neighbours pushed off each site. r²SCAN relaxed every atom, from each ideal site and from a form off it, shaken and without symmetry. The plane waves faded out smoothly about a cutoff of 510 eV, with Gaussian smearing of 0.01 eV, and energies are taken to zero width. The k-mesh was 2×2×1, shifted off Γ. The DFT code's search for lower electronic states ran on each final structure, and included magnetic ones. HSE06 and PBEsol repeated the main sites as single points on r²SCAN's structures, at 480 and 480 eV. The structures were scaled by 1.002 for PBEsol, which brings the pure host to that functional's own volume. There is no spin–orbit coupling, and no vibration or temperature. Neighbours are listed out to 2.30 Å, or to 1.22 times the nearest one's distance if that is more.", "known_errors": "No segregation energy has been checked against a measurement. Wider or longer cells moved ten guests' energies by 0.003 eV (3%) on average, and at most by 0.019. A search with about three times the starts, and harder shakes, changed one of 32 cases drawn at random by over 0.01 eV: an interstitial H, by 0.08. None of those guests had a lone pair.", "segregation_energy_on_the_site_nearest_the_fault's_middle_eV": {"r2SCAN": 0.082, "HSE06": 0.125, "PBEsol": 0.103}, "agreement": "The methods agree on the sign. They span 0.043, or 42% of their mean size.", "lowest_site_near_the_fault": {"height_ang": -1.81, "segregation_energy_eV": {"r2SCAN": -0.018, "HSE06": -0.013, "PBEsol": -0.009}}, "sites": [{"height_ang": -0.94, "segregation_energy_eV": {"r2SCAN": 0.082, "HSE06": 0.125, "PBEsol": 0.103}, "r2SCAN": {"without_the_guest": {"neighbours_ang": "2 Al at 1.871, 1 Al at 1.883, 1 Al at 1.921", "bader_charge_e": -2.5}, "neighbours_ang": "3 Al at 2.318, 1 Al at 2.491, 1 Al at 2.539", "move_off_the_site_ang": 0.07, "bader_charge_e": -2.75, "gap_on_a_mesh_that_misses_the_band_edges_eV": 2.19}}, {"height_ang": -1.81, "segregation_energy_eV": {"r2SCAN": -0.018, "HSE06": -0.013, "PBEsol": -0.009}, "r2SCAN": {"without_the_guest": {"neighbours_ang": "2 Al at 1.874, 2 Al at 1.892", "bader_charge_e": -2.51}, "neighbours_ang": "2 Al at 2.312, 1 Al at 2.352, 1 Al at 2.371", "move_off_the_site_ang": 0.18, "bader_charge_e": -2.69, "gap_on_a_mesh_that_misses_the_band_edges_eV": 2.26}}, {"height_ang": -3.6, "segregation_energy_eV": {"r2SCAN": -0.005}, "r2SCAN": {"without_the_guest": {"neighbours_ang": "2 Al at 1.887, 2 Al at 1.897", "bader_charge_e": -2.5}, "neighbours_ang": "2 Al at 2.324, 1 Al at 2.336, 1 Al at 2.371", "move_off_the_site_ang": 0.11, "bader_charge_e": -2.7, "gap_on_a_mesh_that_misses_the_band_edges_eV": 2.07}}, {"height_ang": -4.5, "segregation_energy_eV": {"r2SCAN": -0.017}, "r2SCAN": {"without_the_guest": {"neighbours_ang": "3 Al at 1.888, 1 Al at 1.901", "bader_charge_e": -2.5}, "neighbours_ang": "3 Al at 2.323, 1 Al at 2.371", "move_off_the_site_ang": 0.13, "bader_charge_e": -2.69, "gap_on_a_mesh_that_misses_the_band_edges_eV": 2.13}}, {"height_ang": -7.19, "segregation_energy_eV": {"r2SCAN": -0.003}, "r2SCAN": {"without_the_guest": {"neighbours_ang": "3 Al at 1.888, 1 Al at 1.900", "bader_charge_e": -2.5}, "neighbours_ang": "3 Al at 2.323, 1 Al at 2.371", "move_off_the_site_ang": 0.13, "bader_charge_e": -2.69, "gap_on_a_mesh_that_misses_the_band_edges_eV": 2.14}}, {"height_ang": 8.98, "role": "the reference", "stands_at_eV": 0.0, "r2SCAN": {"without_the_guest": {"neighbours_ang": "3 Al at 1.888, 1 Al at 1.900", "bader_charge_e": -2.5}, "neighbours_ang": "3 Al at 2.324, 1 Al at 2.371", "move_off_the_site_ang": 0.13, "bader_charge_e": -2.7, "gap_on_a_mesh_that_misses_the_band_edges_eV": 2.14}}], "clean_fault_r2SCAN": {"energy_mJ_per_m2": 245, "expansion_along_the_normal_ang": 0.029, "volume_for_each_site_ang3": 10.42}, "perfect_crystal_r2SCAN": {"space_group": "P6_3mc (186)", "unstrained_cell_to_which_the_indices_refer": {"a_ang": 3.107, "b_ang": 3.107, "c_ang": 4.979, "alpha": 90.0, "beta": 90.0, "gamma": 120.0}, "bulk_modulus_at_fixed_shape_and_sites_GPa": 211, "unstrained_gap_eV": 4.91}, "structures_r2SCAN": {"about": "The atoms are those nearest the guest, in Å from it, with z along the fault's normal.", "cell_ang": [[9.321, 0.0, 0.0], [0.0, 9.958, 0.0], [0.0, 0.0, 37.73]], "at_a_height_of_-0.94_ang": ["Sn 0.000 0.000 0.000", "Al -1.883 -0.805 -1.085", "Al 1.883 -0.805 -1.085", "Al 0.000 0.246 2.306", "Al 0.000 2.489 0.117", "Al 0.000 -2.539 0.052", "N 0.000 2.162 2.096", "N -1.649 2.540 -0.918", "N 1.649 2.540 -0.918", "N 3.201 -0.078 0.006", "N -3.201 -0.078 0.006", "N -1.643 -0.099 -2.818", "N 1.643 -0.099 -2.818", "N -1.640 -2.693 -0.952", "N 1.640 -2.693 -0.952", "N -1.600 -0.508 2.948", "N 1.600 -0.508 2.948"], "at_the_reference": ["Sn 0.000 0.000 0.000", "Al 1.838 0.843 1.142", "Al -1.838 0.843 1.142", "Al 0.000 0.849 -2.164", "Al 0.000 -2.371 0.037", "Al 0.000 2.968 0.033", "N 0.000 -2.585 -1.871", "N 3.195 0.104 0.068", "N -3.195 0.104 0.068", "N 1.631 -2.584 1.003", "N -1.631 -2.584 1.003", "N 1.609 0.112 -2.834", "N -1.609 0.112 -2.834", "N 1.639 0.109 2.878", "N -1.639 0.109 2.878", "N 0.000 2.735 -1.905", "N 1.648 2.731 1.020", "N -1.648 2.731 1.020"]}, "run_times": ["r²SCAN relaxation of the perfect crystal, in the DFT code (4 atoms): 10 s on 8 vCPUs (AMD EPYC).", "a search of a boundary's structures on the learned potential PET-MAD (56 atoms): 50 s on 16 vCPUs (AMD EPYC).", "r²SCAN relaxation of a fault, with single points of it and of the perfect crystal, in the DFT code (56 atoms): 285 s on 16 vCPUs (AMD EPYC).", "a search of a guest's sites and forms on the learned potential PET-MAD (336 atoms): 454 s on 16 vCPUs (AMD EPYC).", "r²SCAN runs of the wide cell without a guest, in the DFT code, 2 runs (336 atoms): 19 to 100 s each on 16 vCPUs (AMD EPYC).", "r²SCAN relaxation and single point of a guest at one site, in the DFT code, 12 runs (336 atoms): 345 to 1,015 s each on 16 vCPUs (AMD EPYC, Intel Xeon).", "HSE06 single points on r²SCAN's structures, in the DFT code (336 atoms): 3,000 s on 32 vCPUs (AMD EPYC 9755).", "PBEsol search for the perfect crystal's volume, in the DFT code (4 atoms): 4 s on 8 vCPUs (AMD EPYC).", "PBEsol single points on r²SCAN's structures, in the DFT code, 3 runs (336 atoms): 173 to 248 s each on 16 vCPUs (Intel Xeon 6975P-C)."]}